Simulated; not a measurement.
{"formula": "PbBiO2(NO3)", "space_group": "Cm", "property": "effective masses", "method": {"name": "r²SCAN+rVV10 without spin–orbit coupling or phonons, as the bare bands' conductivity masses, averaged over each edge's carriers at 300 K", "program": "The DFT code and BoltzTraP2 26.3.1", "known_error": "In our tests against HSE06 with spin–orbit coupling, r²SCAN's mean masses were 8% off for the electrons of 12 semiconductors and 13% off for the holes of nine, which were mostly too light."}, "notes": ["The layers lie in the ac plane.", "A carrier's mass is the harmonic mean over directions.", "The distance to the next band is the least at one k-point, among the states within 0.1 eV of the edge.", "Spin–orbit coupling on its heavy atoms can change the masses markedly.", "The remaining notes are on the crystal's structure and ground state.", "Without spin–orbit coupling, a wide gap in r²SCAN+rVV10 of an oxide of Bi is typically within about 10% of the measured edge of absorption."], "structure": {"cell": {"a": 5.615, "b": 14.439, "c": 5.642, "beta": 90.1}, "sites": [["Pb", "4b", 0, 0.1593, 0], ["Bi", "4b", 0.0099, 0.326, 0.5002], ["N", "2a", -0.0059, 0, 0.4604], ["N", "2a", 0.5212, 0, 0.9575], ["O", "2a", 0.6669, 0, 0.7903], ["O", "2a", 0.826, 0, 0.3154], ["O", "4b", 0.077, 0.0755, 0.533], ["O", "4b", 0.2569, 0.2488, 0.2632], ["O", "4b", 0.2576, 0.2487, 0.7392], ["O", "4b", 0.4492, 0.0757, 0.0401]], "relaxed_in": "r²SCAN+rVV10", "starting_structure": "a guess, made by putting other elements into another crystal's structure, and relaxing or resizing it with learned potentials"}, "values": {"electron_mass_mₑ": 1.2, "electron_masses_by_direction_mₑ": {"along b": 0.88, "at 19° from [10−1]": 1.0, "at 19° from [101]": 3.1}, "electron_mass_within_layers_mₑ": 1.6, "electron_density_of_states_mass_mₑ": 1.6, "effective_density_of_conduction_states_at_300_K_per_cm3": 5e+19, "conduction_bottom_at": "Γ", "distance_to_the_next_conduction_band_eV": 0.2, "hole_mass_mₑ": 1.8, "hole_masses_by_direction_mₑ": {"along b": 0.85, "along a": 4.1, "along c": 4.5}, "hole_mass_within_layers_mₑ": 4.3, "hole_density_of_states_mass_mₑ": 2.9, "effective_density_of_valence_states_at_300_K_per_cm3": 1.3e+20, "valence_top_at": "Γ", "distance_to_the_next_valence_band_eV": 0.83}, "ground_state": {"method": "r²SCAN+rVV10", "program": "dft", "energy_above_hull_meV_per_atom": 0, "magnetic_order": "none"}, "run_times": {"this_property": ["r²SCAN+rVV10 single point with band energies, 5 runs (16 atoms, 36 k-points): from 10 s (bands at 258 k-points) to 33 s (bands at 283 k-points) on 16 vCPUs, summing to 1.8 min.", "BoltzTraP2, band interpolation and Boltzmann transport (16 atoms, 3 bands, 591 irreducible k-points): 6 s on 4 vCPUs (AMD EPYC).", "Together these used 29 vCPU-minutes."]}}